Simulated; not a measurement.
{"reaction": "Al(CH3)2Cl + HCOOH → Al(HCOO)(CH3)Cl + CH4", "what": "Protolysis in the gas: the HCOO of HCOOH takes the place of CH3 on Al, and that leaves with its H.", "abbreviations": {"HCOO": "formate"}, "about": "One reaction of two uncharged molecules in the gas. The first is a precursor for atomic layer or chemical vapour deposition, a fragment of one or the product of its earlier exchanges, and the other a co-reactant, etchant, by-product or radical that it may meet. Such reactions run where doses overlap, and are only analogues of those on a surface. The reaction was listed by rule, so the same pair may react faster in another way, and its molecules may never have been made. Each is taken as a monomer, though some, such as BH3 and many of Al's, dimerise. Formulas show which atoms are joined, and no multiple bonds.", "method": {"program": "PySCF 2.15.1, in Gaussian basis sets with density fitting. Elements beyond Kr have scalar-relativistic core potentials, and lighter ones no relativity.", "search": "The learned potential OrbMol-v2 searched each molecule's shapes, conformers and spins. It sought the path from random guesses with the bonds half made, and by drawing the free molecules together, and followed each saddle down on both sides. Isomers of one complex are taken to interconvert freely.", "structures": "The lowest few forms of each molecule and the lowest path's saddles were relaxed in ωB97X-D3(BJ), in def2-TZVP with def2-SVP on C and H. So were that path's intermediates, and the reactants' complex and the deepest one where the potential binds them by over 34 kJ/mol, in one whole spin. That functional also gave the harmonic vibrations (by finite differences), the dipoles, the Mayer bond orders and the Hirshfeld charges, whose free atoms are spherical, spin-restricted Hartree–Fock ones.", "energies": "Single points on those structures in def2-TZVPD, with no counterpoise correction. ωB97M-V is the main method, and each molecule has the spin that is lowest in it. Open shells are unrestricted, and so is a singlet saddle, pair's complex or molecule with a partly filled d shell, where ωB97X-D3(BJ) finds that lower. Those states were tested for stability only in that functional, from which the others start. The d⁰ molecules of Cr, Ru and Os were tested too, unless a doubt says otherwise, but are taken as open shells only where all four functionals prefer that by 8 kJ/mol or more, since exact exchange favours it. Other singlet molecules are restricted and untested. r²SCAN has no exact exchange, and usually puts barriers too low. Spin–orbit coupling is left out, but for the levels of free O, OH and halogen atoms, which are from separate first-order PBE0 runs in our DFT code.", "CCSD(T)": "On restricted Hartree–Fock orbitals with a frozen core, in def2-TZVPP, plus MP2's change on going to def2-QZVPP. It isn't extrapolated to a complete basis. Transition metals' outer s and p shells, and the d shells of Ga to Br and In to I, are correlated in these valence bases with no counterpoise correction, which overbinds their saddles and complexes (by up to 26 kJ/mol, or 39%, in a few tests in MP2).", "thermal_terms": "Ideal gases at 1 bar, of rigid rotors with unscaled harmonic vibrations, each in one conformer. The entropy of modes under about 100 cm⁻¹ is damped by Grimme's formula. All the methods share these terms.", "rates": "Transition-state theory from the free reactants over each saddle, with Eckart's tunnelling. That is in series with their meeting, as hard spheres 5 Å across, and with the products' parting, by detailed balance with such a meeting (or for a single product, with its falling apart at kT/h). They're forward rates, in the limit of high pressure, with any complex in a steady state. An error of 10 kJ/mol changes one eightfold at 300 °C. The shared entropies' error can be tenfold too, and isn't in the spread."}, "known_errors": ["Against measurements on small molecules, ωB97M-V missed three of our five marks. Its reaction enthalpies are off by 7 kJ/mol on average (8%) in 27 cases with no transition metal, which passed, and by 20 (24%) in 14 with one, which missed. Its 16 rates of abstraction are off threefold on average, which passed. Its 12 other rates are off twentyfold, and their changes between like cases by 106%, which missed. The worst are its only two of transition metals: Ti(NMe2)4 with NH3 is ten million times too slow, for no known reason, and Fe(CO)4 with H2, which changes spin, 20,000 times too fast. Its 20 activation energies are off by 7 kJ/mol (42%), which missed. In that order CCSD(T), which lacks that Ti case, is off by 6%, 16%, elevenfold, eightfold and 21%. Four more cases have no calculated rate. Nearly all the rates are of silanes and germanes, and none is of Mo, W, Ru, Rh or Ir, nor of an exchange between centres, a silylation, an addition to an oxo or a transfer of O.", "In 47 random cases with a rate, most of them small, a separate search from other random starts gave one over ten times higher in 1 (2%), by 300,000 times, and over ten times lower in 2.", "DFT refines only the potential's lowest saddle for a stage, unless that fails. "], "molecules": {"Al(CH3)2Cl": {"spin": "singlet", "reacting_bonds": ["Al–C 1.94 Å, order 1.10"], "charges_e": ["Al +0.58"], "dipole_D": 2.18, "symmetry_number": 2}, "HCOOH": {"spin": "singlet", "reacting_bonds": ["H–O 0.97 Å, order 0.95"], "dipole_D": 1.52, "symmetry_number": 1}, "Al(HCOO)(CH3)Cl": {"spin": "singlet", "reacting_bonds": ["Al–O 1.92 Å, order 0.62; summed over that group's 2 donor atoms, 1.25"], "charges_e": ["Al +0.54"], "dipole_D": 2.91, "symmetry_number": 1}, "CH4": {"spin": "singlet", "reacting_bonds": ["H–C 1.10 Å, order 1.00"], "dipole_D": 0.0, "symmetry_number": 12}}, "reaction_enthalpy_at_298_K_kJ_mol": {"ωB97M-V": -202.4, "PW6B95-D3(BJ)": -205.5, "PBE0-D3(BJ)": -196.1, "r²SCAN-D4": -208.1, "CCSD(T)": -206.9, "range": "12.0 kJ/mol, 6% of their mean size", "signs": "agree"}, "of_which_zero_point_kJ_mol": 1.8, "reaction_entropy_at_298_K_J_mol_K": -47.2, "ωB97M-V_reaction_free_energy_at_1_bar_kJ_mol": {"100 °C": -185.1, "200 °C": -180.8, "300 °C": -176.6, "400 °C": -172.4}, "paths": [{"whole_spin": "singlet", "tries": 64, "path": "The lowest found. A lower one may exist.", "stages": [{"no_barrier": "On the potential the free reactants can fall together into the products' complex with no barrier. ωB97X-D3(BJ) single points at 21 places on that approach, from +2 to -160 kJ/mol over those molecules in their lowest spins, show none over 4 kJ/mol, though one between two of them wouldn't show, and that functional and basis tend to bind more than ωB97M-V does."}], "lowest_complexes_found": [{"what": "the reactants' complex", "enthalpy_over_the_free_reactants_at_298_K_kJ_mol": {"ωB97M-V": -111.6, "PW6B95-D3(BJ)": -109.5, "PBE0-D3(BJ)": -114.3, "r²SCAN-D4": -118.5, "range": "9.0 kJ/mol, 8% of their mean size", "signs": "agree"}, "entropy_at_298_K_J_mol_K": -174.3, "parting": ["Al–C 1.95 Å, order 1.08", "H–O 1.01 Å, order 0.83"], "forming": ["Al–O 1.94 Å, order 0.50", "H–C 4.14 Å, order 0.00"], "other_bonds_between_the_two": ["Cl–H 1.98 Å, order 0.20"], "charge_on_the_first_reactants_atoms_e": -0.2}]}], "rates": {"no_saddle": "The methods enter only by the reaction's free energy, so their agreement says nothing of the rate's error.", "°C": [100, 200, 300, 400], "log10_rate_constant_cm3_per_molecule_and_s": {"hard spheres": [-9.4, -9.3, -9.3, -9.3]}, "ωB97M-V_log10_chance_per_collision": [0.0, 0.0, 0.0, 0.0], "ωB97M-V_limited_at_300_°C_by": "the reactants' meeting, so this is only a ceiling, and the need to line up can make the real rate far lower"}, "run_times": ["search over shapes, conformers and spins, with the learned potential OrbMol-v2, 4 runs (5 to 10 atoms): 9 to 28 s each on 4 vCPUs (AMD EPYC, Intel Xeon).", "ωB97X-D3(BJ) relaxations and vibrations, and single points in four functionals, in PySCF, 3 runs (5 to 10 atoms): 15 to 141 s each on 4 vCPUs (AMD EPYC).", "ωB97X-D3(BJ) relaxations and vibrations, and single points in four functionals, in PySCF (10 atoms): 203 s on 8 vCPUs (AMD EPYC).", "search for a reaction's path, with the learned potential OrbMol-v2 (15 atoms): 315 s on 16 vCPUs (AMD EPYC).", "ωB97X-D3(BJ) single points along a path, in PySCF (15 atoms): 286 s on 8 vCPUs (AMD EPYC).", "ωB97X-D3(BJ) relaxation of a complex, its vibrations, and single points in four functionals, in PySCF (15 atoms): 560 s on 8 vCPUs (AMD EPYC).", "CCSD(T) in a triple-zeta basis, and MP2 in that and a quadruple-zeta one, in PySCF, 2 runs (10 atoms): 167 to 686 s each on 8 vCPUs (AMD EPYC, Intel Xeon).", "CCSD(T) in a triple-zeta basis, and MP2 in that and a quadruple-zeta one, in PySCF, 2 runs (5 atoms): 7 to 26 s each on 4 vCPUs (AMD EPYC)."]}